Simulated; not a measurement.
{"formula": "Cs2ZnBr4", "space_group": "P2_1/m", "property": "effective masses", "method": {"name": "r²SCAN+rVV10 without spin–orbit coupling or phonons, as the bare bands' conductivity masses, averaged over each edge's carriers at 300 K", "program": "The DFT code and BoltzTraP2 26.3.1", "known_error": "In our tests against HSE06 with spin–orbit coupling, r²SCAN's mean masses were 8% off for the electrons of 12 semiconductors and 13% off for the holes of nine, which were mostly too light."}, "notes": ["A carrier's mass is the harmonic mean over directions.", "The distance to the next band is the least at one k-point, among the states within 0.1 eV of the edge.", "The remaining notes are on the crystal's structure and ground state.", "The gap of a halide in r²SCAN+rVV10 is typically 25 to 35% too narrow, by our tests."], "values": {"electron_mass_mₑ": 0.4, "electron_masses_by_direction_mₑ": {"at 24° from the normal to the bc plane": 0.44, "across that direction": 0.38}, "electron_density_of_states_mass_mₑ": 0.39, "effective_density_of_conduction_states_at_300_K_per_cm3": 6.1e+18, "conduction_bottom_at": "Γ", "distance_to_the_next_conduction_band_eV": 0.9, "hole_mass_mₑ": 1.2, "hole_masses_by_direction_mₑ": {"along b": 0.44, "at 5° from a": 11, "at 5° from the normal to the ab plane": 16}, "hole_density_of_states_mass_mₑ": 3.2, "effective_density_of_valence_states_at_300_K_per_cm3": 1.4e+20, "valence_top_at": "Γ", "distance_to_the_next_valence_band_eV": 0.01}, "structure": {"cell": {"a": 7.154, "b": 7.533, "c": 10.225, "beta": 110.48}, "sites": [["Cs", "2e", 0.1587, 0.25, 0.3967], ["Cs", "2e", 0.3028, 0.25, 0.9702], ["Zn", "2e", 0.6676, 0.25, 0.7685], ["Br", "2e", 0.8344, 0.25, 0.023], ["Br", "2e", 0.9021, 0.25, 0.6494], ["Br", "4f", 0.4561, 0.5064, 0.7081]], "relaxed_in": "r²SCAN+rVV10", "starting_structure": "a guess, made by putting other elements into another crystal's structure, and relaxing or resizing it with learned potentials"}, "ground_state": {"method": "r²SCAN+rVV10", "program": "dft", "energy_above_hull_meV_per_atom": 0, "magnetic_order": "none"}, "run_times": {"this_property": ["r²SCAN+rVV10 single point with band energies, 6 runs (14 atoms, 24 k-points): from 15 s (bands at 35 k-points) to 42 s (bands at 320 k-points) on 16 vCPUs (Intel Xeon), summing to 2.7 min.", "BoltzTraP2, band interpolation and Boltzmann transport (14 atoms, 6 bands, 726 irreducible k-points): 13 s on 4 vCPUs (AMD EPYC).", "Together these used 44 vCPU-minutes."]}}